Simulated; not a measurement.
{"subject": "Diffusion of the Ni interstitial along the (110) twin boundary of NiSi (MnP type)", "series": ["Interstitials diffusing along the (110) twin boundary of NiSi (MnP type), in which the moving element changes", "Diffusion of the Ni interstitial along grain boundaries of NiSi (MnP type), in which the boundary changes"], "method": "Plane-wave PAW r²SCAN, at a cutoff of 480 eV, with no spin–orbit coupling, zero-point energy, tunnelling or entropy. The periodic cell has 144 sites and one defect, 8.3 Å from its images. Its size is fixed, as are the atoms at its second boundary, 12.5 Å away. The perfect crystal's cell has 96 sites, and meshes that are about as dense. A learned potential proposed the defect's forms and the hops between them, some of several atoms at once, within about 4.5 Å of the boundary. An optimiser of ours then relaxed on r²SCAN's forces the forms that might be lowest, and the forms and saddles of the lowest routes, aiming at 0.03 eV/Å, on 6 k-points and with a Gaussian smearing of 0.25 eV. Those runs had no spin. Each relaxed hop was traced from end to end, in steps that move no atom by more than about 1 Å, so a short one may have no points but its ends and its top. No frequencies were calculated. Each energy is a single point on 36 k-points, with a search for lower electronic states, extrapolated from a smearing of 0.15 eV. There the program solves a few k-points and interpolates to the rest, and the search's trials take a coarser mesh. The other methods are such single points on r²SCAN's deciding structures, on 36 k-points, scaled to their own volume of NiSi: PBEsol (360 eV, lengths × 0.9978) and RPBE (360 eV, lengths × 1.0162). Lengths, charges and moments are r²SCAN's. A route is a chain of hops that carries the defect on without end, at least partly along the named direction, and its migration barrier is its highest point over that defect's lowest form. Forms with Ni on the other element's site, beside an extra atom of that, were sought too, and a barrier counts from one if it's lowest. Hops to them weren't sought systematically, though any that turned up count, and that atom wasn't followed away. The clean boundary has the crystal's composition, and a strongly bound defect may mean that a real one doesn't. Each migration barrier counts from the lowest state in its own cell, so where the boundary binds the mover it can have a higher one than the crystal and still carry more.", "known_errors": "In random cases without a gap, a second search, twice as hard and on another potential, changed the easiest direction's value by 0.03 eV on average (2% of the mean value), and by over 0.1 eV in 4 of 32, and the other direction's by 0.02 eV on average (1% of the mean value), and by over 0.1 eV in 3 of 32. In tests, mostly of metals' grain boundaries, a new search in a cell of about twice the area changed the easiest direction's value by 0.15 eV on average (8% of the mean value), and by over 0.1 eV in 7 of 12, and the other direction's by 0.13 eV on average (6% of the mean value), and by over 0.1 eV in 3 of 11. One ordered boundary or interface at 0 K isn't a real one, which is more disordered and has many routes.", "lab_check": "Too few measurements could be compared to pass or fail our migration barriers in conducting compounds. The mean error of r²SCAN was 1.56 eV for 3 loosely measured activation energies of guests in films of TiN (205% of their size, with all of ours too high). Such measurements disagree widely, and a film may have open gaps between its grains.", "clean_boundary": {"method": "r²SCAN", "crystal": "MnP type", "disorientation_deg": 66.63, "energy_J_m2": 0.647, "excess_volume_A": -0.05, "work_of_separation_J_m2": 3.24, "roomiest_hole_radius_A": 1.94, "roomiest_hole_radius_in_the_bulk_A": 1.93, "repeat_in_coincidence_cells": 1, "found_by": "A search of 999 trials on interatomic potentials, ranked by the learned PET-MAD, varied the grains' slide, the boundary's number of atoms and its repeat, at the crystal's composition. r²SCAN relaxed the lowest candidates, and this is the lowest of those that ended soundly, or the simplest that ties with it."}, "doubts": ["Some of these results are doubtful; see the notes after them."], "in_the_perfect_crystal": [{"defect": "the Ni interstitial", "searched": {"PET-MAD": {"starts": 150, "forms": 7, "paths": 277}, "r²SCAN": {"forms": 7, "paths": 4, "further_tops_looked_at": 3}}, "forms": [{"form": "A", "atoms_between_sites": ["Ni"], "Ni_atom_farthest_off_a_site": {"neighbours_A": {"Si": [2.13, 2.13, 2.13, 2.13], "Ni": [2.32, 2.41, 2.41, 2.46, 2.46, 2.48]}, "next_atom_beyond_those_A": 3.2, "Voronoi_volume_A3": 9.1, "from_the_nearest_Ni_site_A": 2.17, "Bader_charge_e": -1.21}, "host_atoms_well_off_their_sites": 1, "over_the_lowest_form_eV": {"r²SCAN": 0.0}}, {"form": "B", "atoms_between_sites": ["Ni", "Ni"], "Ni_atom_farthest_off_a_site": {"neighbours_A": {"Si": [2.14, 2.15, 2.15, 2.23], "Ni": [2.39, 2.45, 2.47, 2.55, 2.57, 2.66]}, "next_atom_beyond_those_A": 3.17, "Voronoi_volume_A3": 10.3, "from_the_nearest_Ni_site_A": 2.12, "Bader_charge_e": -0.86}, "host_atoms_well_off_their_sites": 2, "over_the_lowest_form_eV": {"r²SCAN": 1.53}}, {"form": "C", "atoms_between_sites": ["Ni", "Ni"], "Ni_atom_farthest_off_a_site": {"neighbours_A": {"Si": [2.14, 2.17, 2.18, 2.18], "Ni": [2.37, 2.42, 2.45, 2.47, 2.5, 2.54]}, "next_atom_beyond_those_A": 3.32, "Voronoi_volume_A3": 10.0, "from_the_nearest_Ni_site_A": 2.2, "Bader_charge_e": -0.81}, "host_atoms_well_off_their_sites": 2, "over_the_lowest_form_eV": {"r²SCAN": 1.61}}, {"form": "D", "atoms_between_sites": ["Ni", "Ni", "Si"], "Ni_atom_farthest_off_a_site": {"neighbours_A": {"Si": [2.15, 2.18, 2.21, 2.28], "Ni": [2.32, 2.39, 2.55, 2.56, 2.61, 2.66]}, "next_atom_beyond_those_A": 3.05, "Voronoi_volume_A3": 10.9, "from_the_nearest_Ni_site_A": 2.07, "Bader_charge_e": -0.65}, "host_atoms_well_off_their_sites": 3, "over_the_lowest_form_eV": {"r²SCAN": 1.67}}, {"form": "E", "antisites": ["Ni on Si"], "atoms_between_sites": ["Si"], "Ni_atom_farthest_off_a_site": {"neighbours_A": {"Si": [2.07, 2.3, 2.3], "Ni": [2.27, 2.33, 2.57, 2.57, 2.68, 2.68]}, "next_atom_beyond_those_A": 3.07, "Voronoi_volume_A3": 11.5, "from_the_nearest_Ni_site_A": 1.99, "Bader_charge_e": -0.53}, "host_atoms_well_off_their_sites": 2, "over_the_lowest_form_eV": {"r²SCAN": 1.98}}, {"form": "F", "atoms_between_sites": ["Ni", "Ni"], "Ni_atom_farthest_off_a_site": {"neighbours_A": {"Si": [2.14, 2.15, 2.2, 2.22], "Ni": [2.34, 2.42, 2.46, 2.49, 2.63]}, "next_atom_beyond_those_A": 2.87, "Voronoi_volume_A3": 10.7, "from_the_nearest_Ni_site_A": 2.17, "Bader_charge_e": -0.77}, "host_atoms_well_off_their_sites": 2, "over_the_lowest_form_eV": {"r²SCAN": 2.02}}], "main_hops": [{"hop": 1, "between_forms": ["A", "E"], "atoms_that_move_A": [["Ni", 1.81], ["Si", 1.58]], "Ni_at_the_top": {"neighbours_A": {"Si": [2.07, 2.21, 2.56, 2.66], "Ni": [2.25, 2.29, 2.48, 2.49]}, "next_atom_beyond_those_A": 2.94, "Voronoi_volume_A3": 11.5, "Bader_charge_e": -0.56}, "top_over_its_two_ends_eV": {"r²SCAN": [2.06, 0.07]}, "top_over_the_lowest_form_eV": {"r²SCAN": 2.06}}], "lowest_route_in_any_direction": {"hops_in_a_repeat": 2, "repeat_A": 3.34, "highest_hop": 1, "migration_barrier_eV": {"r²SCAN": 2.06, "PBEsol": 2.02, "RPBE": 1.87}}}], "at_the_boundary": [{"defect": "the Ni interstitial", "searched": {"PET-MAD": {"starts": 257, "forms": 21, "paths": 875}, "r²SCAN": {"forms": 9, "paths": 7}}, "forms": [{"form": "A", "atoms_between_sites": ["Ni"], "Ni_atom_farthest_off_a_site": {"height_A": 1.9, "neighbours_A": {"Si": [2.12, 2.14, 2.16, 2.17], "Ni": [2.28, 2.43, 2.45, 2.47, 2.48, 2.54]}, "next_atom_beyond_those_A": 3.0, "Voronoi_volume_A3": 9.3, "from_the_nearest_Ni_site_A": 2.07, "Bader_charge_e": -1.14}, "host_atoms_well_off_their_sites": 1, "over_the_lowest_form_eV": {"r²SCAN": 0.0}}, {"form": "B", "atoms_between_sites": ["Ni"], "Ni_atom_farthest_off_a_site": {"height_A": 3.56, "neighbours_A": {"Si": [2.12, 2.14, 2.15, 2.16], "Ni": [2.3, 2.39, 2.44, 2.46, 2.47, 2.48]}, "next_atom_beyond_those_A": 3.17, "Voronoi_volume_A3": 9.1, "from_the_nearest_Ni_site_A": 2.13, "Bader_charge_e": -1.15}, "host_atoms_well_off_their_sites": 1, "over_the_lowest_form_eV": {"r²SCAN": 0.0}}, {"form": "C", "atoms_between_sites": ["Ni"], "Ni_atom_farthest_off_a_site": {"height_A": 0.85, "neighbours_A": {"Si": [2.11, 2.12, 2.15, 2.17], "Ni": [2.37, 2.39, 2.41, 2.45, 2.47]}, "next_atom_beyond_those_A": 2.86, "Voronoi_volume_A3": 9.5, "from_the_nearest_Ni_site_A": 2.24, "Bader_charge_e": -1.15}, "host_atoms_well_off_their_sites": 1, "over_the_lowest_form_eV": {"r²SCAN": 0.19}}, {"form": "D", "antisites": ["Ni on Si"], "atoms_between_sites": ["Ni", "Si"], "Ni_atom_farthest_off_a_site": {"height_A": 0.17, "neighbours_A": {"Si": [2.11, 2.22, 2.22, 2.43], "Ni": [2.34, 2.45, 2.47, 2.62, 2.7]}, "next_atom_beyond_those_A": 2.84, "Voronoi_volume_A3": 10.9, "from_the_nearest_Ni_site_A": 2.0, "Bader_charge_e": -0.6}, "host_atoms_well_off_their_sites": 3, "over_the_lowest_form_eV": {"r²SCAN": 0.81}}, {"form": "E", "atoms_between_sites": ["Ni", "Ni"], "Ni_atom_farthest_off_a_site": {"height_A": 1.16, "neighbours_A": {"Si": [2.13, 2.15, 2.18, 2.26], "Ni": [2.4, 2.47, 2.53, 2.53, 2.59]}, "next_atom_beyond_those_A": 3.2, "Voronoi_volume_A3": 11.0, "from_the_nearest_Ni_site_A": 1.88, "Bader_charge_e": -0.8}, "host_atoms_well_off_their_sites": 2, "over_the_lowest_form_eV": {"r²SCAN": 0.98}}], "main_hops": [{"hop": 1, "between_forms": ["E", "C"], "atoms_that_move_A": [["Ni", 1.62]], "Ni_at_the_top": {"height_A": 2.29, "neighbours_A": {"Si": [2.19, 2.26, 2.26, 2.43, 2.66], "Ni": [2.41, 2.41, 2.47, 2.59]}, "next_atom_beyond_those_A": 3.15, "Voronoi_volume_A3": 11.6, "Bader_charge_e": -0.42}, "top_over_its_two_ends_eV": {"r²SCAN": [0.11, 0.9]}, "top_over_the_lowest_form_eV": {"r²SCAN": 1.09}}, {"hop": 2, "between_forms": ["C", "D"], "atoms_that_move_A": [["Ni", 2.49], ["Si", 1.5], ["Ni", 1.23]], "Ni_at_the_top": {"height_A": 0.42, "neighbours_A": {"Si": [2.13, 2.17, 2.23, 2.36], "Ni": [2.17, 2.37, 2.46]}, "next_atom_beyond_those_A": 2.79, "Voronoi_volume_A3": 10.6, "Bader_charge_e": -0.8}, "top_over_its_two_ends_eV": {"r²SCAN": [0.94, 0.33]}, "top_over_the_lowest_form_eV": {"r²SCAN": 1.13}}, {"hop": 3, "between_forms": ["A", "E"], "atoms_that_move_A": [["Ni", 1.95]], "Ni_at_the_top": {"height_A": 1.65, "neighbours_A": {"Si": [2.1, 2.17, 2.27], "Ni": [2.4, 2.43, 2.58]}, "next_atom_beyond_those_A": 2.67, "Voronoi_volume_A3": 11.8, "Bader_charge_e": -0.57}, "top_over_its_two_ends_eV": {"r²SCAN": [1.16, 0.18]}, "top_over_the_lowest_form_eV": {"r²SCAN": 1.16}}, {"hop": 4, "between_forms": ["A", "C"], "atoms_that_move_A": [["Ni", 2.39], ["Ni", 2.31]], "Ni_at_the_top": {"height_A": 1.88, "neighbours_A": {"Si": [2.16, 2.16, 2.29], "Ni": [2.24, 2.25]}, "next_atom_beyond_those_A": 2.54, "Voronoi_volume_A3": 11.5, "Bader_charge_e": -0.51}, "top_over_its_two_ends_eV": {"r²SCAN": [1.28, 1.09]}, "top_over_the_lowest_form_eV": {"r²SCAN": 1.28}}, {"hop": 5, "between_forms": ["C", "D"], "atoms_that_move_A": [["Ni", 2.2], ["Si", 1.42], ["Ni", 1.14]], "Ni_at_the_top": {"height_A": 0.56, "neighbours_A": {"Si": [2.1, 2.19, 2.58, 2.59], "Ni": [2.27, 2.47, 2.49, 2.57, 2.68]}, "next_atom_beyond_those_A": 2.77, "Voronoi_volume_A3": 11.5, "Bader_charge_e": -0.42}, "top_over_its_two_ends_eV": {"r²SCAN": [1.13, 0.51]}, "top_over_the_lowest_form_eV": {"r²SCAN": 1.32}}], "lowest_route_along_[001]": {"hops_in_a_repeat": 3, "repeat_A": {"[001]": 5.57, "[1-10]": 0.0}, "highest_hop": 4, "migration_barrier_eV": {"r²SCAN": 1.28, "PBEsol": 1.31, "RPBE": 1.12}}, "lowest_route_along_[1-10]": {"hops_in_a_repeat": 4, "repeat_A": {"[001]": 5.57, "[1-10]": 6.11}, "highest_hop": 5, "migration_barrier_eV": {"r²SCAN": 1.32, "PBEsol": 1.31, "RPBE": 1.19}}}], "result": {"in the perfect crystal": {"migration_barrier_eV": {"r²SCAN": 2.06, "PBEsol": 2.02, "RPBE": 1.87}}, "along [001]": {"migration_barrier_eV": {"r²SCAN": 1.28, "PBEsol": 1.31, "RPBE": 1.12}}, "along [1-10]": {"migration_barrier_eV": {"r²SCAN": 1.32, "PBEsol": 1.31, "RPBE": 1.19}}, "segregation_energy_eV_negative_if_bound": {"r²SCAN": -0.12, "PBEsol": -0.11, "RPBE": -0.1}, "easiest_top_over_the_lowest_state_in_the_perfect_crystal_eV": {"r²SCAN": 1.16, "PBEsol": 1.19, "RPBE": 1.02}, "easiest_direction_less_the_perfect_crystal_eV": {"r²SCAN": -0.78, "PBEsol": -0.71, "RPBE": -0.75}, "agreement": "The methods agree on the sign. In r²SCAN, PBEsol and RPBE the migration barrier is lower along the boundary. They span 0.07 eV, or 9% of the largest.", "with_the_segregation_energy_counted": {"about": "That difference plus the segregation energy is the change in the activation energy of the flux that this defect carries, while it's dilute and in equilibrium with the perfect crystal. A strongly bound one soon fills its sites, and then gains less. Another defect may carry more.", "easiest_direction_less_the_perfect_crystal_eV": {"r²SCAN": -0.9, "PBEsol": -0.83, "RPBE": -0.85}, "agreement": "The methods agree on the sign. In r²SCAN, PBEsol and RPBE that flux has a lower activation energy along the boundary. They span 0.07 eV, or 8% of the largest."}, "log10_rates": {"about": "The common logarithm of (kT/h) exp(−E/kT), per second, with that migration barrier as E. The prefactor is assumed, and entropies and correlation are left out, so it may be off by a few powers of ten. It's for a defect that is already there.", "at_100_C": {"easiest direction": {"r²SCAN": -4.4, "PBEsol": -4.8, "RPBE": -2.2, "spread": 2.6}, "perfect crystal": {"r²SCAN": -14.9, "PBEsol": -14.4, "RPBE": -12.4, "spread": 2.5}}, "at_400_C": {"easiest direction": {"r²SCAN": 3.6, "PBEsol": 3.3, "RPBE": 4.8, "spread": 1.5}, "perfect crystal": {"r²SCAN": -2.3, "PBEsol": -2.0, "RPBE": -0.9, "spread": 1.4}}}}, "structures": {"of": "the Ni interstitial, at the boundary, relaxed in r²SCAN", "cell_A": [[5.5689, 6.1081, 0.0], [-5.5689, 6.1081, 0.0], [0.0, 0.0, 25.0817]], "boundary_at_z_A": 12.54, "symbols": "Si Si Si Si Si Si Si Si Si Si Si Si Ni Ni Ni Ni Ni Ni Ni Ni Ni Ni Ni Ni Si Si Si Si Si Si Si Si Si Si Si Si Si Si Si Si Si Si Si Si Si Si Si Si Si Si Si Si Si Si Si Si Si Si Si Si Si Si Si Si Si Si Si Si Si Si Si Si Si Si Si Si Si Si Si Si Si Si Si Si Ni Ni Ni Ni Ni Ni Ni Ni Ni Ni Ni Ni Ni Ni Ni Ni Ni Ni Ni Ni Ni Ni Ni Ni Ni Ni Ni Ni Ni Ni Ni Ni Ni Ni Ni Ni Ni Ni Ni Ni Ni Ni Ni Ni Ni Ni Ni Ni Ni Ni Ni Ni Ni Ni Ni Ni Ni Ni Ni Ni Ni", "lowest_form_A": [[4.61, 3.31, 0.41], [3.81, 0.9, 0.97], [0.95, 5.47, 1.93], [3.74, 2.42, 23.15], [1.02, 3.96, 24.11], [1.82, 0.26, 24.67], [4.61, 9.42, 0.41], [3.81, 7.01, 0.97], [0.95, 11.58, 1.93], [3.74, 8.52, 23.15], [1.02, 10.06, 24.11], [1.82, 6.37, 24.67], [5.26, 5.53, 0.01], [3.11, 4.83, 1.3], [0.39, 1.62, 1.34], [3.17, 4.68, 23.75], [0.33, 1.78, 23.78], [2.47, 2.48, 25.08], [5.26, 11.64, 0.01], [3.11, 10.94, 1.3], [0.39, 7.73, 1.34], [3.17, 10.78, 23.75], [0.33, 7.89, 23.78], [2.47, 8.59, 25.08], [1.88, 3.09, 2.23], [4.66, 1.55, 3.26], [3.71, 5.18, 3.62], [0.94, 3.7, 4.64], [1.83, 1.27, 5.06], [4.63, 5.85, 6.05], [3.7, 3.4, 6.42], [0.9, 1.87, 7.42], [1.86, 5.55, 7.85], [4.66, 4.01, 8.87], [3.61, 1.6, 9.14], [1.11, 6.06, 10.3], [1.93, 3.68, 10.6], [4.63, 2.3, 11.7], [3.74, 5.89, 12.16], [0.99, 2.78, 12.96], [1.78, 5.2, 13.56], [4.65, 0.65, 14.55], [3.68, 3.02, 14.82], [0.92, 4.57, 15.85], [1.87, 0.94, 16.21], [4.63, 2.44, 17.24], [3.72, 4.88, 17.66], [0.93, 0.31, 18.64], [1.86, 2.75, 19.03], [4.65, 4.29, 20.01], [3.73, 0.61, 20.45], [0.94, 2.11, 21.46], [1.88, 4.59, 21.82], [4.67, 0.03, 22.85], [1.88, 9.2, 2.23], [4.65, 7.66, 3.26], [3.72, 11.29, 3.61], [0.94, 9.79, 4.62], [1.85, 7.37, 5.08], [4.64, 11.94, 6.06], [3.7, 9.52, 6.45], [0.93, 7.98, 7.44], [1.78, 11.65, 7.78], [4.64, 10.17, 8.93], [3.7, 7.7, 9.25], [0.87, 12.26, 10.29], [1.83, 9.84, 10.63], [4.6, 8.28, 11.56], [3.76, 11.89, 12.44], [1.01, 8.9, 13.06], [1.72, 11.29, 13.54], [4.65, 6.74, 14.5], [3.71, 9.12, 14.83], [0.92, 10.68, 15.85], [1.87, 7.04, 16.22], [4.64, 8.55, 17.22], [3.72, 10.98, 17.66], [0.94, 6.42, 18.65], [1.87, 8.85, 19.03], [4.65, 10.4, 20.01], [3.74, 6.72, 20.45], [0.94, 8.22, 21.46], [1.88, 10.69, 21.82], [4.68, 6.14, 22.85], [5.21, 3.77, 2.72], [2.45, 0.8, 2.86], [0.34, 5.94, 4.15], [3.12, 2.96, 4.18], [5.22, 1.99, 5.51], [2.44, 5.12, 5.56], [0.33, 4.12, 6.95], [3.1, 1.13, 6.95], [5.24, 0.15, 8.27], [2.43, 3.31, 8.32], [0.35, 2.33, 9.65], [3.2, 5.45, 9.76], [2.41, 1.47, 11.23], [5.22, 4.43, 11.2], [3.11, 3.66, 12.58], [0.32, 0.57, 12.56], [2.48, 1.25, 13.86], [5.18, 4.48, 13.92], [0.37, 2.35, 15.3], [3.14, 5.32, 15.44], [5.24, 0.18, 16.75], [2.45, 3.16, 16.78], [0.35, 4.15, 18.1], [3.13, 1.02, 18.16], [5.24, 2.03, 19.52], [2.45, 5.02, 19.57], [0.35, 6.0, 20.9], [3.14, 2.87, 20.93], [5.24, 3.84, 22.23], [2.44, 0.71, 22.36], [5.22, 9.88, 2.72], [2.45, 6.91, 2.86], [0.33, 12.05, 4.14], [3.12, 9.07, 4.18], [5.21, 8.12, 5.51], [2.44, 11.22, 5.53], [0.32, 10.22, 6.89], [3.13, 7.26, 6.98], [5.2, 6.27, 8.31], [2.43, 9.38, 8.35], [0.36, 8.43, 9.67], [2.96, 11.5, 9.62], [2.46, 7.6, 11.22], [5.36, 10.39, 11.34], [3.1, 9.72, 12.58], [0.4, 6.73, 12.66], [2.5, 7.38, 13.9], [5.2, 10.59, 13.92], [0.36, 8.45, 15.34], [3.12, 11.41, 15.42], [5.24, 6.29, 16.73], [2.45, 9.27, 16.77], [0.35, 10.25, 18.1], [3.14, 7.13, 18.16], [5.24, 8.14, 19.52], [2.45, 11.12, 19.57], [0.35, 12.1, 20.9], [3.14, 8.98, 20.93], [5.24, 9.95, 22.23], [2.44, 6.81, 22.36], [-0.92, 6.54, 10.64]], "top_of_the_easiest_route_A": [[4.61, 3.31, 0.41], [3.81, 0.9, 0.97], [0.95, 5.47, 1.93], [3.74, 2.42, 23.15], [1.02, 3.96, 24.11], [1.82, 0.26, 24.67], [4.61, 9.42, 0.41], [3.81, 7.01, 0.97], [0.95, 11.58, 1.93], [3.74, 8.52, 23.15], [1.02, 10.06, 24.11], [1.82, 6.37, 24.67], [5.26, 5.53, 0.01], [3.11, 4.83, 1.3], [0.39, 1.62, 1.34], [3.17, 4.68, 23.75], [0.33, 1.78, 23.78], [2.47, 2.48, 25.08], [5.26, 11.64, 0.01], [3.11, 10.94, 1.3], [0.39, 7.73, 1.34], [3.17, 10.78, 23.75], [0.33, 7.89, 23.78], [2.47, 8.59, 25.08], [1.88, 3.09, 2.22], [4.66, 1.55, 3.26], [3.72, 5.19, 3.61], [0.95, 3.7, 4.62], [1.85, 1.28, 5.08], [4.61, 5.87, 6.02], [3.71, 3.4, 6.38], [0.91, 1.93, 7.42], [1.86, 5.58, 7.85], [4.68, 4.08, 8.83], [3.72, 1.6, 9.27], [1.13, 6.22, 10.28], [2.26, 3.63, 10.45], [4.58, 2.2, 11.56], [3.74, 5.93, 12.13], [0.92, 2.58, 13.27], [1.76, 5.22, 13.56], [4.71, 0.66, 14.58], [3.69, 3.02, 14.83], [0.95, 4.58, 15.88], [1.87, 0.92, 16.27], [4.64, 2.44, 17.24], [3.71, 4.89, 17.66], [0.93, 0.31, 18.66], [1.86, 2.74, 19.05], [4.64, 4.29, 20.01], [3.74, 0.61, 20.46], [0.94, 2.11, 21.47], [1.88, 4.59, 21.82], [4.68, 0.03, 22.86], [1.88, 9.2, 2.22], [4.65, 7.66, 3.25], [3.73, 11.3, 3.6], [0.94, 9.8, 4.59], [1.84, 7.39, 5.07], [4.64, 11.98, 6.07], [3.7, 9.55, 6.42], [0.92, 8.0, 7.43], [1.68, 11.71, 7.66], [4.56, 10.2, 8.79], [3.76, 7.82, 9.24], [0.81, 12.32, 10.23], [1.9, 9.97, 10.58], [4.73, 8.45, 11.56], [3.75, 12.06, 12.51], [1.01, 8.91, 12.96], [1.71, 11.27, 13.55], [4.65, 6.76, 14.49], [3.68, 9.12, 14.82], [0.9, 10.7, 15.85], [1.88, 7.05, 16.21], [4.6, 8.56, 17.28], [3.71, 10.99, 17.66], [0.93, 6.42, 18.66], [1.86, 8.86, 19.04], [4.64, 10.4, 20.01], [3.73, 6.71, 20.46], [0.94, 8.22, 21.46], [1.88, 10.69, 21.82], [4.67, 6.14, 22.86], [5.21, 3.78, 2.7], [2.45, 0.8, 2.86], [0.34, 5.95, 4.16], [3.13, 2.97, 4.16], [5.22, 2.0, 5.49], [2.43, 5.14, 5.54], [0.35, 4.16, 6.9], [3.12, 1.14, 7.0], [5.26, 0.19, 8.34], [2.48, 3.33, 8.26], [0.39, 2.47, 9.65], [3.24, 5.56, 9.72], [2.45, 1.4, 11.23], [5.22, 4.41, 11.2], [3.07, 3.62, 12.59], [0.31, 0.52, 12.53], [2.51, 1.22, 13.92], [5.17, 4.47, 13.89], [0.35, 2.34, 15.44], [3.14, 5.3, 15.42], [5.24, 0.18, 16.77], [2.46, 3.16, 16.8], [0.35, 4.14, 18.11], [3.14, 1.03, 18.19], [5.24, 2.03, 19.53], [2.45, 5.02, 19.57], [0.35, 5.99, 20.9], [3.13, 2.87, 20.94], [5.24, 3.84, 22.23], [2.44, 0.7, 22.37], [5.22, 9.88, 2.72], [2.45, 6.92, 2.85], [0.34, 12.07, 4.14], [3.12, 9.08, 4.17], [5.22, 8.14, 5.5], [2.43, 11.25, 5.49], [0.3, 10.22, 6.84], [3.12, 7.29, 6.97], [5.17, 6.35, 8.26], [2.41, 9.44, 8.31], [0.37, 8.5, 9.68], [2.86, 11.7, 9.45], [2.53, 7.72, 11.2], [6.23, 10.29, 11.82], [3.15, 9.83, 12.54], [0.37, 6.74, 12.55], [2.49, 7.38, 13.86], [5.16, 10.61, 14.03], [0.38, 8.48, 15.33], [3.11, 11.42, 15.43], [5.23, 6.3, 16.74], [2.43, 9.28, 16.77], [0.34, 10.26, 18.1], [3.12, 7.13, 18.18], [5.23, 8.14, 19.54], [2.45, 11.13, 19.58], [0.35, 12.1, 20.91], [3.13, 8.98, 20.93], [5.24, 9.95, 22.23], [2.44, 6.82, 22.36], [-0.83, 5.39, 10.66]]}, "notes_on_the_results": {"doubts": ["For the Ni interstitial, at the boundary: its route along [1-10] passes a form with an atom on another element's site, and such routes weren't sought systematically.", "For the Ni interstitial, in the perfect crystal: its route in any direction passes a form with an atom on another element's site, and such routes weren't sought systematically."]}, "run_times": ["search for forms and paths on the learned potential PET-MAD (145 atoms): 6,837 s on 16 vCPUs (AMD EPYC).", "r²SCAN relaxations of forms, paths and saddles in the DFT code, 24 runs (97 to 145 atoms): 124 to 1,769 s each on 8 vCPUs (AMD EPYC, Intel Xeon).", "search for forms and paths on the learned potential PET-MAD, 9 runs (97 to 145 atoms): 2 to 4,647 s each on 8 vCPUs (AMD EPYC).", "r²SCAN single point, with a search for lower electronic states, in the DFT code, 13 runs (144 to 145 atoms): 32 to 42 s each on one H200.", "r²SCAN single point, with a search for lower electronic states, in the DFT code (145 atoms): 36 s on one H100.", "PBEsol stresses of the perfect crystal, for its lattice, in the DFT code (8 atoms): 54 s on 16 vCPUs (AMD EPYC).", "PBEsol single point, with a search for lower electronic states, in the DFT code, 5 runs (144 to 145 atoms): 19 to 27 s each on one H200.", "PBEsol single point, with a search for lower electronic states, in the DFT code, 2 runs (145 atoms): 22 to 24 s each on one H100.", "RPBE stresses of the perfect crystal, for its lattice, in the DFT code (8 atoms): 49 s on 16 vCPUs (AMD EPYC).", "RPBE single point, with a search for lower electronic states, in the DFT code, 5 runs (144 to 145 atoms): 18 to 28 s each on one H200.", "RPBE single point, with a search for lower electronic states, in the DFT code, 2 runs (145 atoms): 19 to 23 s each on one H100.", "r²SCAN single point, with a search for lower electronic states, in the DFT code, 8 runs (96 to 97 atoms): 413 to 794 s each on 8 vCPUs (AMD EPYC, Intel Xeon).", "PBEsol single point, with a search for lower electronic states, in the DFT code, 3 runs (96 to 97 atoms): 172 to 258 s each on 8 vCPUs (AMD EPYC, Intel Xeon).", "RPBE single point, with a search for lower electronic states, in the DFT code, 3 runs (96 to 97 atoms): 156 to 248 s each on 8 vCPUs (AMD EPYC)."]}